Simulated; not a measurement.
{"formula": "GdThTe4", "space_group": "Imm2", "property": "orbital make-up of the electronic states", "method": {"name": "r²SCAN+rVV10, with Löwdin's projections of the states", "program": "our DFT code", "known_error": "In our tests on 61 crystals, our DFT code and VASP agreed within 0.05 eV on a centre and 1 point on a share nine times in ten, but another choice of orbitals often changes a share by 10 to 60% of itself, and typically moves a centre by 0.1 eV, or by 0.3 for an early metal's d and 0.7 for a metal's p."}, "notes": ["Our DFT code projects the states on free atoms' orbitals, made orthogonal by Löwdin's method, and our own script averages over energy, so counts and shares are approximate.", "A shell's centre is the mean energy of the middle 80% of its filled states, over all its element's atoms, and its marks are the means around their 10% and 90% points. Its count includes its share of the bonds, so a formally empty shell has one too.", "r²SCAN puts Gd's filled 4f states about 3 eV too high, and its empty ones too low.", "Energies are from the Fermi level, and states are counted down to −12 eV, or −17 for Gd 5d, Th 6d, Te 5s and Te 5p. A shell may have gaps between its marks, so its centre is a mean and needn't be a level. Weight in a distant band can pull a mark far out, and the centre too.", "Densities of states are of both spins, and are converged to about 5%, except beside narrow peaks and in dips. Those at the Fermi level are averaged over about 0.1 eV, so beside a steep edge they take in its tail.", "The rest of the states lies in shells that aren't named, such as most elements' outer s, or in no orbital, as between the atoms. Most metals' empty p shells aren't projected on, so their neighbours' counts and shares take in part of that weight.", "The d shells of Gd and Th are wide enough to take in part of the neighbours' states, so their weight in the filled states and at the Fermi level can be too high.", "The f shell of Th is empty in the free atom, so its count is mixed in from other states, and its weight in the filled states and at the Fermi level depends much on the projection."], "caution": "The crystal's structure or ground state is in some doubt; see the notes after the results.", "values": {"filled_shells": {"Gd 5d": {"electrons_per_atom": 2.0, "centre_eV": null, "lower_mark_eV": null, "upper_mark_eV": -1.3}, "Gd 4f": {"electrons_per_atom": 7.1, "centre_eV": -6.01, "lower_mark_eV": -6.0, "upper_mark_eV": -6.0}, "Th 6d": {"electrons_per_atom": 2.6, "centre_eV": null, "lower_mark_eV": null, "upper_mark_eV": -1.6}, "Th 5f": {"electrons_per_atom": 0.6, "centre_eV": -2.12, "lower_mark_eV": -5.0, "upper_mark_eV": -0.9}, "Te 5s": {"electrons_per_atom": 1.7, "centre_eV": -11.33, "lower_mark_eV": -12.6, "upper_mark_eV": -9.2}, "Te 5p": {"electrons_per_atom": 4.3, "centre_eV": -2.97, "lower_mark_eV": -4.9, "upper_mark_eV": -1.5}}, "states_at_the_fermi_level_per_eV_per_atom": 0.18, "mean_states_per_eV_per_atom_in_ranges_from_the_fermi_level": {"−1.5 to 0 eV": 0.27, "−0.3 to 0 eV": 0.16, "0 to 0.3 eV": 0.26, "0 to 1.5 eV": 1.22}, "shares_at_the_fermi_level_percent": {"Te 5p": 37, "Th 6d": 24, "Gd 5d": 22, "Th 5f": 9, "Te 5s": 2, "Gd 4f": 2, "the rest": 5}, "states_at_the_fermi_level_per_eV_per_atom_of_its_element": {"Gd 5d": 0.23, "Gd 4f": 0.021, "Th 6d": 0.25, "Th 5f": 0.092, "Te 5s": 0.006, "Te 5p": 0.1}}, "structure": {"cell": {"a": 4.289, "b": 6.204, "c": 14.267}, "sites": [["Gd", "2a", 0, 0, 0], ["Th", "2a", 0, 0, 0.2764], ["Te", "2b", 0, 0.5, 0.3451], ["Te", "2b", 0, 0.5, 0.9358], ["Te", "4d", 0, 0.2514, 0.6395]], "relaxed_in": "r²SCAN+rVV10", "starting_structure": "a guess, made by putting other elements into another crystal's structure, and relaxing or resizing it with learned potentials"}, "ground_state": {"method": "r²SCAN+rVV10", "program": "our DFT code", "energy_above_hull_meV_per_atom": 0, "magnetic_order": "antiferromagnetic", "kind_of_order_is_decided_in_this_method": false}, "notes_on_the_results": {"notes": ["Part of Gd 5d lies far down, among the s bands, which pull its lower mark down to −9.8 eV, and can pull its centre too, which comes out at −3.33 eV, so neither is given as a value.", "Part of Th 6d lies far down, among the s bands, which pull its lower mark down to −10.1 eV, and can pull its centre too, which comes out at −3.68 eV, so neither is given as a value.", "Within 1.5 eV of the Fermi level the density of states, per eV and atom and averaged over about 0.1 eV, is highest (5.12) at +1.10 eV. It stays above half of that from +0.98 to +1.23 eV. Within 1.5 eV of the Fermi level it is lowest (0.034) at −0.70 eV.", "These states are calculated without spin–orbit coupling, which would split Gd 4f, Te 5p, Th 5f and Th 6d.", "The remaining notes are on the crystal's structure and ground state.", "The magnetic order is undecided, since the lowest states are too close to rank with confidence.", "r²SCAN+rVV10 can choose the wrong magnetic order in a metal."]}, "run_times": {"this_property": ["Our DFT code, r²SCAN+rVV10 single point with density of states (24 atoms, 243 k-points, 1,280-point k-mesh for the density of states, spin-polarised): 33 min on 16 vCPUs (Intel Xeon)."]}}